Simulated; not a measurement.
{"material": "amorphous Si₃₈Al₃₃La₂₉ oxynitride with 8% N", "family": "silicate, aluminate and oxynitride glasses", "design": {"Al": 33, "Mg": 0, "Sr": 0, "La": 29, "Y": 0, "Sc": 0, "Ta": 0, "Ti": 0, "nitrogen": 8}, "nominal_atomic_percent": {"Si": 14.48, "Al": 12.57, "La": 11.05, "O": 56.95, "N": 4.95}, "method": "One small cell of this glass, which a learned potential quenched from the melt. r²SCAN in the DFT code relaxed the atoms without spin, in a cell whose volume the potential had set, and HSE06 was run on the result. A gap lies between a cell's highest filled and lowest empty levels at Γ, so tail and defect states count. The formation energy is from the elements' crystals and O₂ and N₂ molecules, with no correction. The quench is many orders of magnitude faster than any real melt's, and the glass has no hydrogen or pores, so a deposited film may be denser or lighter. This composition may crystallise, unmix or lose nitrogen when it is really melted.", "check_against_measurements": "None of these values has been checked against measurements.", "atoms_in_the_cell": {"Al": 11, "La": 9, "N": 4, "O": 46, "Si": 11}, "shows_crystalline_order": false, "formation_energy_ev_per_atom": -3.093, "r2scan_gap_ev": 3.554, "hse06_gap_ev": 4.607, "relaxation": {"converged": true, "steps": 6, "energy_change_ev": -0.084, "largest_force_left_ev_per_angstrom": 0.042}, "structure_from_the_learned_potential": {"cubic_cell_side_angstrom": 10.364, "positions_angstrom": {"Al": [[6.079, 0.043, 3.235], [2.409, 7.827, 1.175], [8.835, 0.801, 4.644], [0.031, 4.365, 9.326], [2.693, 4.075, 4.234], [8.243, 4.915, 2.646], [4.087, 6.47, 5.763], [0.39, 9.99, 2.617], [0.776, 5.814, 6.786], [4.581, 2.739, 2.159], [1.796, 7.205, 4.155]], "La": [[6.745, 6.328, 7.319], [2.412, 2.161, 10.142], [5.987, 2.853, 5.117], [1.105, 1.377, 6.72], [4.059, 9.047, 8.508], [8.017, 1.414, 1.064], [3.707, 5.484, 9.791], [7.349, 10.028, 7.246], [6.823, 7.873, 0.814]], "N": [[4.258, 0.022, 3.952], [1.907, 6.559, 2.384], [8.196, 7.658, 5.415], [3.879, 3.224, 8.377]], "O": [[4.27, 3.591, 3.663], [7.356, 4.038, 1.375], [6.74, 10.059, 1.464], [9.627, 9.909, 5.723], [2.586, 5.721, 4.932], [3.269, 8.029, 4.986], [5.988, 1.691, 7.29], [8.854, 0.62, 9.176], [0.606, 7.316, 5.796], [1.381, 7.523, 10.111], [2.273, 5.195, 7.527], [6.389, 2.799, 9.654], [1.507, 0.661, 3.642], [10.287, 10.119, 0.818], [7.619, 4.239, 6.489], [4.489, 0.887, 9.363], [6.331, 5.492, 9.647], [9.846, 5.224, 2.195], [2.266, 9.391, 2.033], [8.943, 7.164, 0.111], [8.218, 3.875, 4.068], [0.217, 8.485, 3.728], [9.266, 2.186, 5.677], [4.115, 3.716, 0.78], [10.308, 6.036, 8.439], [6.408, 8.64, 3.429], [4.6, 4.69, 6.257], [4.006, 7.679, 0.343], [3.378, 1.429, 1.865], [7.372, 6.402, 2.953], [2.57, 3.131, 5.815], [7.103, 0.619, 4.737], [5.238, 9.323, 6.348], [2.855, 10.189, 6.464], [4.379, 6.925, 7.508], [1.209, 4.624, 0.34], [6.491, 8.505, 8.755], [5.76, 6.626, 5.096], [9.287, 0.607, 3.0], [1.272, 0.342, 8.959], [0.815, 3.025, 8.535], [1.603, 3.88, 2.907], [10.23, 4.621, 5.916], [6.041, 1.852, 2.657], [8.698, 4.065, 9.56], [9.982, 8.724, 8.685]], "Si": [[2.93, 0.295, 2.943], [10.225, 7.335, 9.538], [10.209, 10.143, 9.534], [8.897, 3.816, 5.574], [9.742, 8.312, 5.186], [5.204, 2.169, 8.635], [3.925, 9.538, 5.399], [6.962, 7.373, 4.24], [1.06, 5.12, 1.981], [3.307, 4.012, 7.015], [7.19, 4.188, 10.115]]}}, "structure_relaxed_by_dft": {"cubic_cell_side_angstrom": 10.364, "positions_angstrom": {"Al": [[6.079, 0.038, 3.247], [2.434, 7.828, 1.175], [8.846, 0.803, 4.639], [0.014, 4.361, 9.319], [2.676, 4.066, 4.236], [8.236, 4.904, 2.649], [4.09, 6.455, 5.753], [0.404, 9.99, 2.614], [0.78, 5.815, 6.772], [4.579, 2.737, 2.167], [1.816, 7.208, 4.131]], "La": [[6.74, 6.364, 7.355], [2.399, 2.186, 10.168], [5.986, 2.863, 5.096], [1.097, 1.363, 6.727], [4.045, 9.055, 8.514], [8.041, 1.413, 1.053], [3.709, 5.481, 9.8], [7.349, 10.07, 7.255], [6.815, 7.872, 0.826]], "N": [[4.262, 0.02, 3.959], [1.922, 6.552, 2.365], [8.199, 7.685, 5.369], [3.87, 3.234, 8.382]], "O": [[4.257, 3.581, 3.674], [7.349, 4.03, 1.376], [6.738, 10.083, 1.456], [9.659, 9.911, 5.712], [2.565, 5.72, 4.932], [3.287, 8.025, 4.975], [5.983, 1.715, 7.281], [8.891, 0.645, 9.151], [0.606, 7.33, 5.799], [1.394, 7.533, 10.108], [2.268, 5.194, 7.532], [6.397, 2.791, 9.654], [1.515, 0.64, 3.669], [10.288, 10.14, 0.813], [7.622, 4.239, 6.486], [4.509, 0.897, 9.366], [6.303, 5.481, 9.661], [9.839, 5.229, 2.217], [2.264, 9.397, 2.021], [8.958, 7.128, 0.118], [8.22, 3.844, 4.065], [0.241, 8.474, 3.712], [9.276, 2.182, 5.692], [4.11, 3.719, 0.797], [10.33, 6.037, 8.44], [6.38, 8.621, 3.399], [4.576, 4.675, 6.238], [4.029, 7.692, 0.329], [3.374, 1.429, 1.882], [7.349, 6.38, 2.956], [2.536, 3.128, 5.823], [7.114, 0.614, 4.745], [5.234, 9.315, 6.354], [2.844, 10.176, 6.454], [4.376, 6.912, 7.515], [1.189, 4.611, 0.345], [6.501, 8.504, 8.74], [5.772, 6.632, 5.109], [9.301, 0.605, 3.0], [1.296, 0.323, 8.958], [0.79, 3.008, 8.544], [1.595, 3.881, 2.902], [10.224, 4.636, 5.897], [6.039, 1.859, 2.685], [8.684, 4.08, 9.563], [9.959, 8.726, 8.713]], "Si": [[2.932, 0.294, 2.952], [10.233, 7.336, 9.546], [10.224, 10.152, 9.53], [8.893, 3.811, 5.573], [9.754, 8.315, 5.158], [5.204, 2.178, 8.633], [3.929, 9.534, 5.401], [6.953, 7.368, 4.226], [1.052, 5.12, 1.984], [3.293, 4.009, 7.014], [7.177, 4.185, 10.123]]}}, "run_times": ["a learned potential's quench at 7 K/ps in LAMMPS, 4 melts to a run, 4 runs (399 atoms): 3,609 to 4,575 s each on 4 vCPUs (AMD EPYC).", "a learned potential's quench of 6 small cells in LAMMPS (79 atoms): 279 s on 4 vCPUs (AMD EPYC).", "r²SCAN relaxation, 6 runs (79 to 81 atoms): 36 to 123 s each on 16 vCPUs (AMD EPYC, Intel Xeon).", "r²SCAN single point, 6 runs (79 to 81 atoms): 11 to 24 s each on 16 vCPUs (Intel Xeon).", "HSE06 single point, 6 runs (79 to 81 atoms): 19 to 34 s each on 16 vCPUs (Intel Xeon)."]}